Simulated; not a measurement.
{"series": "Single impacts of F at 25 eV on bare TiN(100), along the normal", "what_changes": "the aim", "about": "These values are gathered from the members' own records, and the series may have further members that aren't given here. A pair of members is compared in the methods that have both. The methods disagree on it if two put it in opposite orders, each by more than any stated margin, and it's otherwise too close to tell if one is within that margin. Signs are counted likewise. A percentage is null where the mean size is within the margin. Agreement between methods doesn't show that they're right.", "quantities": [{"quantity": "the share of its energy that the projectile takes away, in %", "methods_and_checks": ["Each value is from one trajectory of a neutral atom into a slab at rest, by Born–Oppenheimer dynamics in VASP in the functional that is named. It hasn't been checked against measurements. The periodic cells are small, which can change what leaves and the damage. Such cells were tested against much larger ones with Ar, on a learned potential. Where either cell lost an atom off its top, both lost as many in about 70%. The counts of broken bonds differed by 28% of their mean. Bonds are judged by distance."], "members": [{"member": "a point 0.1 Å from the highest Ti atom", "note": "In r²SCAN: The F is reflected, and keeps 6.71 eV (26.8% of its energy). Nothing else leaves within 180 fs. No bond is left broken or new.", "r²SCAN": 26.8}, {"member": "point 1 of an evenly scattered sequence", "note": "In r²SCAN: The F stays, and once relaxed lies 2.0 Å above the host's top, bonded to 1 Ti (1.82 Å). Nothing leaves within 408 fs. Once relaxed, the slab's remaining atoms are within 0.4 Å of their places, and no bond between them is broken or new.", "r²SCAN": 0.0}]}, {"quantity": "the projectile's greatest depth beneath the host's highest atom, in Å", "methods_and_checks": ["Each value is from one trajectory of a neutral atom into a slab at rest, by Born–Oppenheimer dynamics in VASP in the functional that is named. It hasn't been checked against measurements."], "members": [{"member": "a point 0.1 Å from the highest Ti atom", "r²SCAN": -0.89}, {"member": "point 1 of an evenly scattered sequence", "r²SCAN": 0.16}]}, {"quantity": "the greatest kinetic energy of any of the slab's atoms, in eV", "methods_and_checks": ["Each value is from one trajectory of a neutral atom into a slab at rest, by Born–Oppenheimer dynamics in VASP in the functional that is named. It hasn't been checked against measurements."], "members": [{"member": "a point 0.1 Å from the highest Ti atom", "r²SCAN": 17.32}, {"member": "point 1 of an evenly scattered sequence", "r²SCAN": 7.29}]}, {"quantity": "the potential energy at the step with the greatest force on the projectile, in eV", "methods_and_checks": ["Single points in VASP on structures from one r²SCAN trajectory for each member, counted from the slab at rest and the projectile far away. All the methods share those structures, and what an impact leaves is partly chance, so their agreement doesn't make a jump between members a trend. No such energy has been checked against a measurement."], "members": [{"member": "a point 0.1 Å from the highest Ti atom", "r²SCAN": 19.25, "r²SCAN+rVV10": 19.15, "PBEsol": 18.63, "RPBE": 20.0}, {"member": "point 1 of an evenly scattered sequence", "r²SCAN": 11.07, "r²SCAN+rVV10": 10.95, "PBEsol": 10.14, "RPBE": 11.72}], "agreement": {"margin": 0.2, "all methods": {"on_each_member's_sign": {"agree": 2, "disagree": 0}, "on_each_pair's_order": {"agree": 1, "disagree": 0}}, "r²SCAN+rVV10 against r²SCAN": {"on_each_member's_sign": {"agree": 2, "disagree": 0}, "on_each_pair's_order": {"agree": 1, "disagree": 0}, "mean_difference": -0.11, "mean_absolute_difference_as_percent_of_the_mean_size": 0.7, "mean_absolute_difference_in_changes_between_members_as_percent_of_their_mean_size": 0.2}, "PBEsol against r²SCAN": {"on_each_member's_sign": {"agree": 2, "disagree": 0}, "on_each_pair's_order": {"agree": 1, "disagree": 0}, "mean_difference": -0.775, "mean_absolute_difference_as_percent_of_the_mean_size": 5.1, "mean_absolute_difference_in_changes_between_members_as_percent_of_their_mean_size": 3.8}, "RPBE against r²SCAN": {"on_each_member's_sign": {"agree": 2, "disagree": 0}, "on_each_pair's_order": {"agree": 1, "disagree": 0}, "mean_difference": 0.7, "mean_absolute_difference_as_percent_of_the_mean_size": 4.6, "mean_absolute_difference_in_changes_between_members_as_percent_of_their_mean_size": 1.2}}}]}